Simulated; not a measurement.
{"material": "Fm-3m Cu(111) on Pnma Sb₂S₃(100)", "family": "metals on semiconductors and insulators", "design": {"substrate": "Sb2S3", "film": "Cu", "fit": 1}, "method": "One abrupt interface between two stoichiometric slabs in vacuum, at 0 K, with the film strained to the substrate. Indices are on the axes of each space group's standard setting. Each crystal was relaxed beforehand in r²SCAN+rVV10 in VASP. The learned potential PET-MAD ranked its faces and endings, and with D3 chose the arrangement, and but for magnetic metals and some other magnets set the film's thinning and inner displacements and each slab's far face, which DFT holds as they are. r²SCAN+rVV10 in our DFT code (PAW, 480 eV, dipole correction) relaxed up to 6 Å on each side of the interface, and the same atoms of each slab alone, for up to three pairs of endings. The values are those of the pair with the highest work of separation less the cost of its two cuts, which is the potential's less what the bare slabs gain in DFT. Band edges are those of the unstrained bulk crystals in HSE06, plus any spin–orbit shift from r²SCAN in VASP, lined up by the atoms' potentials in each slab's middle, and followed to the interface along any field there.", "check_against_measurements": {"summary": "The barriers were compared with published measurements on 249 pairs, whatever face was measured and with a pair's two barriers related by its measured gap, and were 0.45 eV off for electrons and 0.53 for holes (root mean square), with the largest misses on wide gaps. Their differences between two substrates under one metal beat predicting none, though for electrons only narrowly without the gaps of over 5 eV, but those between two metals on one substrate didn't: they were 0.44 eV off against 0.38, though 70% of those measured at 0.2 eV or more had the right sign. The works were compared with those of 62 pairs, mostly from liquid drops on ceramics or glass and then raised by 28% (the median by which the solid metals' calculated surface energies exceed their liquids' measured surface tensions), and were 0.76 J/m² too high on average, most of all on nitrides, SiC and diamond, and their differences were worse than predicting none (1.04 against 0.54 J/m²). The dipole is unchecked. Where two metals' barriers were calculated to differ by 0.65 eV or more, the measured difference was typically a third of that, so a ranking of metals is the calculation's, and may not hold in real contacts. The 25 electron barriers that were calculated at 0.6 eV or less, with 1.5 eV or more for holes, were 0.5 eV too low on average. About a fifth of the library was added after this comparison: most of its magnets, ordered alloys and semimetals, every crystal of over 24 atoms, and those with Pr, Nd or a noble gas. Eleven electron barriers with those metals, seven of them Cr's, were then 0.77 eV off, or 0.43 without Cr on BN, which was 2.2 eV too low. Three more were stopped unfinished.", "properties": {"electron barrier": {"bar": "missed, with an error in a change of substrate of 0.63 eV, against a bar of 0.40 and 1.31 for predicting no change", "least_change_taken_as_resolved": "0.65 eV"}, "hole barrier": {"bar": "missed, with an error in a change of substrate of 0.80 eV, against a bar of 0.40 and 1.71 for predicting no change", "least_change_taken_as_resolved": "0.8 eV"}}, "failed": {"a barrier's change between two metals on one substrate": "an error of 0.44 eV, against a bar of 0.40 and 0.38 for predicting no change", "work of separation": "an error in a change of 1.04 J/m², against a bar of 0.45 and 0.54 for predicting no change"}}, "warnings": ["Nothing tests how far the two crystals would react in time, or whether this interface could be grown. Other faces, endings or oxygen contents can give very different values."], "caution": "Some of these results are doubtful; see the notes after them.", "substrate": {"formula": "Sb2S3", "space_group": "Pnma", "lattice_lengths_A": [11.443, 3.839, 11.22], "face": "(100)", "cells_in_the_ending": 1, "outer_planes_before_relaxing": "S, SbS at 0.8 Å, SbS at 1.9 Å, SbS at 2.8 Å", "on_the_relaxed_bare_face": "each element's outermost atom lies at a depth of 0.0 Å for S and 0.7 Å for Sb", "hse06_gap_eV": 1.78, "r2scan_rvv10_gap_without_spin_orbit_coupling_eV": 1.47, "spin_orbit_coupling_included": true, "bare_ionisation_energy_eV": 5.78, "bare_electron_affinity_eV": 4.0}, "film": {"formula": "Cu", "space_group": "Fm-3m", "lattice_lengths_A": [3.569, 3.569, 3.569], "face": "(111)", "cells_in_the_ending": 1, "outer_planes_before_relaxing": "Cu, Cu at 2.1 Å", "note": "The lattice lengths are the unstrained crystal's, and the bare levels the strained film's.", "bare_work_function_eV": 4.79}, "fit": "15 cells of Cu(111) on 2 of Sb₂S₃(100), with [10-1] along [010], in 86.1 Å² and 170 atoms; the film is strained by +2.7% and +1.4% in the plane and −1.3% along its normal", "values": {"electron_barrier_eV": 0.37, "hole_barrier_eV": 1.41, "work_of_separation_J_per_m2": 1.0, "shortest_distance_across_A": 2.2, "interface_dipole_eV": 0.42}, "standard_errors": {}, "definitions": {"electron_barrier_eV": "The substrate's conduction edge less the Fermi level.", "hole_barrier_eV": "The Fermi level less the substrate's valence edge.", "work_of_separation_J_per_m2": "The energy to part the interface into two relaxed slabs, with the film still strained.", "shortest_distance_across_A": "The shortest distance between an atom of the substrate and one of the film.", "interface_dipole_eV": "How far joining raises the film's levels against the substrate's, from where a common vacuum level puts them."}, "search": ["the learned potential PET-MAD, with D3's dispersion, relaxed 32 placings, and has a work of separation of 1.20 J/m² for this one", "Sb₂S₃ ends, before relaxing and in one cell of its face, in S, SbS at 0.8 Å, SbS at 1.9 Å, SbS at 2.8 Å"], "other_endings": [], "bonding": "shortest distance across 2.20 Å (Cu–S, the film's atom first); contacts within 1.17 times their covalent radii and 0.7 Å of both atoms' shortest: Cu–S 10.4 per nm² at 2.20–2.49 Å, Cu–Sb 4.6 per nm² at 2.65–3.11 Å", "structure": {"cell_A": [[-7.678, 0.0, 0.0], [-3.839, -11.22, 0.0], [0.0, 0.0, 48.0]], "symbols": "S Sb S S Sb Sb S S Sb S S Sb S S Sb Sb S S Sb S S Sb S S Sb Sb S S Sb S S Sb S S Sb Sb S S Sb S S Sb S S Sb Sb S S Sb S S Sb S S Sb Sb S S Sb S S Sb S S Sb Sb S S Sb S S Sb S S Sb Sb S S Sb S Cu Cu Cu Cu Cu Cu Cu Cu Cu Cu Cu Cu Cu Cu Cu Cu Cu Cu Cu Cu Cu Cu Cu Cu Cu Cu Cu Cu Cu Cu Cu Cu Cu Cu Cu Cu Cu Cu Cu Cu Cu Cu Cu Cu Cu Cu Cu Cu Cu Cu Cu Cu Cu Cu Cu Cu Cu Cu Cu Cu Cu Cu Cu Cu Cu Cu Cu Cu Cu Cu Cu Cu Cu Cu Cu Cu Cu Cu Cu Cu Cu Cu Cu Cu Cu Cu Cu Cu Cu Cu", "substrate_atoms": 80, "positions_from_the_learned_potential_A": [[-6.73, -9.14, 7.28], [-4.81, -10.79, 7.97], [-4.81, -6.27, 8.02], [-6.72, -1.45, 9.1], [-6.73, -7.39, 9.21], [-4.8, -3.62, 9.96], [-4.8, -9.91, 10.24], [-6.72, -4.97, 11.0], [-6.73, -0.42, 11.34], [-4.8, -2.2, 12.01], [-6.72, -7.75, 13.01], [-4.8, -6.0, 13.67], [-4.8, -10.54, 13.94], [-6.72, -4.24, 14.79], [-6.72, -9.27, 15.03], [-4.8, -1.95, 15.69], [-4.8, -6.98, 15.93], [-6.72, -0.68, 16.78], [-6.72, -5.22, 17.05], [-4.8, -3.47, 17.7], [-6.72, -9.08, 18.74], [-4.8, -10.83, 19.39], [-4.8, -6.29, 19.66], [-6.72, -1.37, 20.51], [-6.72, -7.56, 20.75], [-4.8, -3.66, 21.41], [-4.8, -9.85, 21.65], [-6.72, -4.93, 22.5], [-6.72, -0.39, 22.77], [-4.8, -2.14, 23.43], [-6.75, -8.04, 24.48], [-4.76, -6.07, 24.96], [-4.75, -10.5, 25.48], [-6.65, -4.56, 25.98], [-6.69, -9.25, 26.67], [-5.29, -1.57, 26.73], [-4.77, -7.19, 27.27], [-6.73, -0.57, 28.65], [-6.72, -5.45, 28.35], [-4.87, -3.59, 28.91], [-10.57, -9.14, 7.28], [-8.65, -10.79, 7.97], [-8.65, -6.27, 8.02], [-2.88, -1.45, 9.1], [-2.89, -7.39, 9.21], [-8.64, -3.62, 9.96], [-8.64, -9.91, 10.24], [-2.88, -4.97, 11.0], [-2.89, -0.42, 11.34], [-0.97, -2.2, 12.01], [-2.88, -7.75, 13.01], [-8.64, -6.0, 13.67], [-8.64, -10.54, 13.94], [-2.88, -4.24, 14.79], [-10.56, -9.27, 15.03], [-0.96, -1.95, 15.69], [-8.64, -6.98, 15.93], [-2.88, -0.68, 16.78], [-2.88, -5.22, 17.05], [-8.64, -3.47, 17.7], [-10.56, -9.08, 18.74], [-8.64, -10.83, 19.39], [-8.64, -6.29, 19.66], [-2.88, -1.37, 20.51], [-2.88, -7.56, 20.75], [-8.64, -3.66, 21.41], [-8.64, -9.85, 21.65], [-2.88, -4.93, 22.5], [-2.88, -0.39, 22.77], [-0.96, -2.14, 23.43], [-2.82, -7.98, 24.42], [-8.59, -6.18, 24.9], [-8.66, -10.6, 25.55], [-2.93, -4.47, 25.96], [-10.54, -9.08, 26.62], [-0.56, -1.49, 26.72], [-8.65, -7.16, 27.27], [-2.64, -0.29, 28.95], [-2.83, -5.39, 28.28], [-8.58, -3.67, 28.61], [-3.7, -10.0, 40.72], [-4.98, -9.24, 38.72], [-4.97, -10.73, 36.71], [-3.7, -9.97, 34.68], [-4.98, -9.23, 32.65], [-5.02, -10.63, 30.54], [-4.98, -7.75, 40.72], [-6.26, -6.99, 38.72], [-6.25, -8.48, 36.71], [-4.97, -7.74, 34.71], [-6.25, -6.99, 32.74], [-6.27, -8.42, 30.66], [-6.26, -5.51, 40.72], [-7.54, -4.75, 38.72], [-7.53, -6.24, 36.71], [-6.25, -5.49, 34.73], [-7.5, -4.72, 32.74], [-7.52, -6.25, 30.75], [-7.54, -3.26, 40.72], [-1.14, -2.51, 38.72], [-8.81, -4.0, 36.71], [-7.54, -3.22, 34.71], [-1.12, -2.43, 32.68], [-8.77, -3.97, 30.8], [-1.14, -1.02, 40.72], [-2.42, -0.26, 38.72], [-2.42, -1.75, 36.71], [-1.14, -0.97, 34.69], [-2.43, -0.21, 32.67], [-2.39, -1.74, 30.66], [-8.82, -10.0, 40.72], [-10.1, -9.24, 38.72], [-10.09, -10.73, 36.71], [-8.82, -9.97, 34.69], [-10.1, -9.21, 32.66], [-10.14, -10.6, 30.61], [-10.1, -7.75, 40.72], [-3.7, -6.99, 38.72], [-3.7, -8.48, 36.71], [-10.09, -7.74, 34.7], [-3.69, -6.97, 32.73], [-3.72, -8.42, 30.66], [-3.7, -5.51, 40.72], [-4.98, -4.75, 38.72], [-4.97, -6.24, 36.71], [-3.68, -5.48, 34.73], [-4.96, -4.74, 32.77], [-4.98, -6.26, 30.77], [-4.98, -3.26, 40.72], [-6.26, -2.51, 38.72], [-6.25, -4.0, 36.71], [-4.98, -3.22, 34.71], [-6.26, -2.44, 32.69], [-6.22, -3.98, 30.79], [-6.26, -1.02, 40.72], [-7.54, -0.26, 38.72], [-7.53, -1.75, 36.71], [-6.26, -0.97, 34.69], [-7.56, -0.21, 32.63], [-7.49, -1.69, 30.63], [-6.26, -10.0, 40.72], [-7.54, -9.24, 38.72], [-7.53, -10.73, 36.71], [-6.26, -9.96, 34.68], [-7.55, -9.2, 32.67], [-7.63, -10.58, 30.61], [-7.54, -7.75, 40.72], [-8.82, -6.99, 38.72], [-8.81, -8.48, 36.71], [-7.54, -7.73, 34.71], [-8.81, -6.96, 32.72], [-8.85, -8.4, 30.67], [-8.82, -5.51, 40.72], [-2.42, -4.75, 38.72], [-2.42, -6.24, 36.71], [-8.81, -5.48, 34.72], [-2.4, -4.71, 32.74], [-2.43, -6.24, 30.74], [-2.42, -3.26, 40.72], [-3.7, -2.51, 38.72], [-3.7, -4.0, 36.71], [-2.41, -3.22, 34.71], [-3.68, -2.45, 32.7], [-3.65, -4.0, 30.79], [-3.7, -1.02, 40.72], [-4.98, -0.26, 38.72], [-4.97, -1.75, 36.71], [-3.71, -0.97, 34.69], [-5.0, -0.22, 32.63], [-4.94, -1.71, 30.64]], "relaxed_positions_A": [[-6.73, -9.14, 7.28], [-4.81, -10.79, 7.97], [-4.81, -6.27, 8.02], [-6.72, -1.45, 9.1], [-6.73, -7.39, 9.21], [-4.8, -3.62, 9.96], [-4.8, -9.91, 10.24], [-6.72, -4.97, 11.0], [-6.73, -0.42, 11.34], [-4.8, -2.2, 12.01], [-6.72, -7.75, 13.01], [-4.8, -6.0, 13.67], [-4.8, -10.54, 13.94], [-6.72, -4.24, 14.79], [-6.72, -9.27, 15.03], [-4.8, -1.95, 15.69], [-4.8, -6.98, 15.93], [-6.72, -0.68, 16.78], [-6.72, -5.22, 17.05], [-4.8, -3.47, 17.7], [-6.72, -9.08, 18.74], [-4.8, -10.83, 19.39], [-4.8, -6.29, 19.66], [-6.72, -1.37, 20.51], [-6.72, -7.56, 20.75], [-4.8, -3.66, 21.41], [-4.8, -9.85, 21.65], [-6.72, -4.93, 22.5], [-6.72, -0.39, 22.77], [-4.8, -2.14, 23.43], [-6.76, -8.01, 24.44], [-4.77, -5.98, 24.98], [-4.74, -10.54, 25.46], [-6.66, -4.48, 25.93], [-6.7, -9.23, 26.57], [-5.31, -1.6, 26.77], [-4.77, -7.18, 27.26], [-6.75, -0.56, 28.66], [-6.73, -5.44, 28.39], [-4.88, -3.55, 28.99], [-10.57, -9.14, 7.28], [-8.65, -10.79, 7.97], [-8.65, -6.27, 8.02], [-2.88, -1.45, 9.1], [-2.89, -7.39, 9.21], [-8.64, -3.62, 9.96], [-8.64, -9.91, 10.24], [-2.88, -4.97, 11.0], [-2.89, -0.42, 11.34], [-0.97, -2.2, 12.01], [-2.88, -7.75, 13.01], [-8.64, -6.0, 13.67], [-8.64, -10.54, 13.94], [-2.88, -4.24, 14.79], [-10.56, -9.27, 15.03], [-0.96, -1.95, 15.69], [-8.64, -6.98, 15.93], [-2.88, -0.68, 16.78], [-2.88, -5.22, 17.05], [-8.64, -3.47, 17.7], [-10.56, -9.08, 18.74], [-8.64, -10.83, 19.39], [-8.64, -6.29, 19.66], [-2.88, -1.37, 20.51], [-2.88, -7.56, 20.75], [-8.64, -3.66, 21.41], [-8.64, -9.85, 21.65], [-2.88, -4.93, 22.5], [-2.88, -0.39, 22.77], [-0.96, -2.14, 23.43], [-2.82, -7.94, 24.4], [-8.61, -6.1, 24.92], [-8.67, -10.65, 25.53], [-2.91, -4.43, 25.91], [-10.55, -9.07, 26.56], [-0.61, -1.5, 26.78], [-8.65, -7.11, 27.26], [-2.61, -0.3, 28.97], [-2.82, -5.4, 28.32], [-8.58, -3.66, 28.67], [-3.69, -9.99, 40.79], [-4.97, -9.23, 38.8], [-4.97, -10.72, 36.79], [-3.68, -9.97, 34.75], [-4.98, -9.24, 32.69], [-5.04, -10.64, 30.59], [-4.97, -7.74, 40.79], [-6.25, -6.98, 38.8], [-6.25, -8.47, 36.79], [-4.96, -7.75, 34.78], [-6.25, -7.0, 32.79], [-6.28, -8.42, 30.72], [-6.25, -5.5, 40.79], [-7.53, -4.74, 38.8], [-7.53, -6.23, 36.79], [-6.24, -5.49, 34.81], [-7.5, -4.74, 32.8], [-7.53, -6.27, 30.8], [-7.53, -3.25, 40.79], [-1.14, -2.49, 38.8], [-8.81, -3.98, 36.79], [-7.53, -3.22, 34.78], [-1.13, -2.44, 32.74], [-8.77, -3.98, 30.84], [-1.13, -1.01, 40.79], [-2.41, -0.25, 38.8], [-2.41, -1.74, 36.79], [-1.14, -0.97, 34.76], [-2.44, -0.23, 32.7], [-2.4, -1.73, 30.71], [-8.81, -9.99, 40.79], [-10.09, -9.23, 38.8], [-10.09, -10.72, 36.79], [-8.81, -9.97, 34.75], [-10.1, -9.23, 32.7], [-10.14, -10.62, 30.64], [-10.09, -7.74, 40.79], [-3.69, -6.98, 38.8], [-3.69, -8.47, 36.79], [-10.08, -7.75, 34.77], [-3.68, -6.99, 32.79], [-3.72, -8.43, 30.71], [-3.69, -5.5, 40.79], [-4.97, -4.74, 38.8], [-4.97, -6.23, 36.79], [-3.67, -5.49, 34.8], [-4.95, -4.75, 32.83], [-4.98, -6.27, 30.82], [-4.97, -3.25, 40.79], [-6.25, -2.49, 38.8], [-6.25, -3.98, 36.79], [-4.97, -3.22, 34.78], [-6.26, -2.46, 32.74], [-6.22, -4.0, 30.84], [-6.25, -1.01, 40.79], [-7.53, -0.25, 38.8], [-7.53, -1.74, 36.79], [-6.26, -0.97, 34.75], [-7.56, -0.22, 32.68], [-7.49, -1.7, 30.67], [-6.25, -9.99, 40.79], [-7.53, -9.23, 38.8], [-7.53, -10.72, 36.79], [-6.25, -9.96, 34.75], [-7.55, -9.23, 32.71], [-7.63, -10.62, 30.65], [-7.53, -7.74, 40.79], [-8.81, -6.98, 38.8], [-8.81, -8.47, 36.79], [-7.53, -7.74, 34.78], [-8.81, -6.99, 32.78], [-8.85, -8.42, 30.71], [-8.81, -5.5, 40.79], [-2.41, -4.74, 38.8], [-2.41, -6.23, 36.79], [-8.8, -5.48, 34.79], [-2.39, -4.74, 32.79], [-2.42, -6.27, 30.79], [-2.41, -3.25, 40.79], [-3.69, -2.49, 38.8], [-3.69, -3.98, 36.79], [-2.4, -3.22, 34.78], [-3.68, -2.47, 32.75], [-3.65, -4.02, 30.85], [-3.69, -1.01, 40.79], [-4.97, -0.25, 38.8], [-4.97, -1.74, 36.79], [-3.69, -0.97, 34.76], [-5.0, -0.23, 32.68], [-4.94, -1.73, 30.69]], "largest_force_eV_per_A": 0.032}, "notes_on_the_results": {"known_limit": "Against measurements of liquid metals on crystals with a gap, this method's works of separation did worse than predicting no change. They are those of ideal, clean faces, and can be many times the measured ones, above all on diamond, SiC and nitrides. ", "warnings": ["The crystals have begun to react or mix, and the values include that. These atoms have lost at least half of their shortest bonds to their own crystal, and are bonded to the other: 1 S of Sb₂S₃ (from Sb to Cu)."]}, "run_times": ["structure search with the learned potential PET-MAD and D3 (170 atoms): 380 s on 16 vCPUs (AMD EPYC).", "r²SCAN+rVV10 potentials and edges of a bulk crystal in our DFT code (20 atoms): 6 s on 16 vCPUs (AMD EPYC).", "HSE06 band edges of a bulk crystal in our DFT code (20 atoms): 18 s on 16 vCPUs (AMD EPYC).", "r²SCAN+rVV10 relaxation of a slab in our DFT code, 3 runs (80 to 170 atoms): 53 to 607 s each on 16 vCPUs (AMD EPYC).", "r²SCAN+rVV10 single point of a slab in our DFT code (170 atoms): 583 s on 60 vCPUs (Intel Xeon).", "r²SCAN+rVV10 single point of a slab in our DFT code, 2 runs (80 to 90 atoms): 162 to 290 s each on 16 vCPUs (AMD EPYC)."]}